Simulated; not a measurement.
{"material": "P4/mmm TiAl(101) on Pmc2₁ AlInN₂(010) [wurtzite (10-10)]", "family": "metals on semiconductors and insulators", "design": {"substrate": "AlInN2", "film": "TiAl", "fit": 1}, "method": "One abrupt interface between two stoichiometric slabs in vacuum, at 0 K, with the film strained to the substrate. Indices are on the axes of each space group's standard setting. Each crystal was relaxed beforehand in r²SCAN+rVV10 in VASP. The learned potential PET-MAD ranked its faces and endings, and with D3 chose the arrangement, and but for magnetic metals and some other magnets set the film's thinning and inner displacements and each slab's far face, which DFT holds as they are. r²SCAN+rVV10 in our DFT code (PAW, 480 eV, dipole correction) relaxed up to 6 Å on each side of the interface, and the same atoms of each slab alone, for up to three pairs of endings. The values are those of the pair with the highest work of separation less the cost of its two cuts, which is the potential's less what the bare slabs gain in DFT. Band edges are those of the unstrained bulk crystals in HSE06, plus any spin–orbit shift from r²SCAN in VASP, lined up by the atoms' potentials in each slab's middle, and followed to the interface along any field there.", "check_against_measurements": {"summary": "The barriers were compared with published measurements on 249 pairs, whatever face was measured and with a pair's two barriers related by its measured gap, and were 0.45 eV off for electrons and 0.53 for holes (root mean square), with the largest misses on wide gaps. Their differences between two substrates under one metal beat predicting none, though for electrons only narrowly without the gaps of over 5 eV, but those between two metals on one substrate didn't: they were 0.44 eV off against 0.38, though 70% of those measured at 0.2 eV or more had the right sign. The works were compared with those of 62 pairs, mostly from liquid drops on ceramics or glass and then raised by 28% (the median by which the solid metals' calculated surface energies exceed their liquids' measured surface tensions), and were 0.76 J/m² too high on average, most of all on nitrides, SiC and diamond, and their differences were worse than predicting none (1.04 against 0.54 J/m²). The dipole is unchecked. Where two metals' barriers were calculated to differ by 0.65 eV or more, the measured difference was typically a third of that, so a ranking of metals is the calculation's, and may not hold in real contacts. The 25 electron barriers that were calculated at 0.6 eV or less, with 1.5 eV or more for holes, were 0.5 eV too low on average. About a fifth of the library was added after this comparison: most of its magnets, ordered alloys and semimetals, every crystal of over 24 atoms, and those with Pr, Nd or a noble gas. Eleven electron barriers with those metals, seven of them Cr's, were then 0.77 eV off, or 0.43 without Cr on BN, which was 2.2 eV too low. Three more were stopped unfinished.", "properties": {"electron barrier": {"bar": "missed, with an error in a change of substrate of 0.63 eV, against a bar of 0.40 and 1.31 for predicting no change", "least_change_taken_as_resolved": "0.65 eV"}, "hole barrier": {"bar": "missed, with an error in a change of substrate of 0.80 eV, against a bar of 0.40 and 1.71 for predicting no change", "least_change_taken_as_resolved": "0.8 eV"}}, "failed": {"a barrier's change between two metals on one substrate": "an error of 0.44 eV, against a bar of 0.40 and 0.38 for predicting no change", "work of separation": "an error in a change of 1.04 J/m², against a bar of 0.45 and 0.54 for predicting no change"}}, "warnings": ["AlInN₂ is a small ordered cell, which stands for a crystal whose mixed atoms are usually disordered. Its gap and band edges may differ from a random one's by a few tenths of an eV.", "Nothing tests whether the two crystals would react, or whether this interface could be grown. Other faces, endings or oxygen contents can give very different values."], "caution": "Some of these results are doubtful; see the notes after them.", "substrate": {"formula": "AlInN2", "space_group": "Pmc2_1", "lattice_lengths_A": [3.288, 5.762, 5.368], "face": "(010)", "cells_in_the_ending": 1, "outer_planes_before_relaxing": "InN, AlN at 1.0 Å, AlN at 2.7 Å", "hse06_gap_eV": 2.51, "r2scan_rvv10_gap_without_spin_orbit_coupling_eV": 1.75, "spin_orbit_coupling_included": true, "bare_ionisation_energy_eV": 6.04, "bare_electron_affinity_eV": 3.53}, "film": {"formula": "TiAl", "space_group": "P4/mmm", "lattice_lengths_A": [2.806, 2.806, 4.061], "face": "(101)", "cells_in_the_ending": 1, "outer_planes_before_relaxing": "TiAl, TiAl at 2.3 Å", "note": "The lattice lengths are the unstrained crystal's, and the bare levels the strained film's.", "bare_work_function_eV": 4.38}, "fit": "4 cells of TiAl(101) on 3 of AlInN₂(010), with [010] along [001], in 53.0 Å² and 136 atoms; the film is strained by −0.1% and −4.3% in the plane and +1.2% along its normal", "values": {"electron_barrier_eV": 0.63, "hole_barrier_eV": 1.89, "work_of_separation_J_per_m2": 2.69, "shortest_distance_across_A": 1.86, "interface_dipole_eV": 0.23}, "standard_errors": {}, "definitions": {"electron_barrier_eV": "The substrate's conduction edge less the Fermi level.", "hole_barrier_eV": "The Fermi level less the substrate's valence edge.", "work_of_separation_J_per_m2": "The energy to part the interface into two relaxed slabs, with the film still strained.", "shortest_distance_across_A": "The shortest distance between an atom of the substrate and one of the film.", "interface_dipole_eV": "How far joining raises the film's levels against the substrate's, from where a common vacuum level puts them."}, "search": ["the learned potential PET-MAD, with D3's dispersion, relaxed 32 placings, and has a work of separation of 2.64 J/m² for this one", "AlInN₂ ends, before relaxing and in one cell of its face, in InN, AlN at 1.0 Å, AlN at 2.7 Å", "TiAl ends, before relaxing and in one cell of its face, in TiAl, TiAl at 2.3 Å", "AlInN₂'s indices are on its ordered cell's axes, and its (010) is the (10-10) face of its parent wurtzite", "TiAl's (101) is (111) on the fcc-like axes that are often used for it"], "other_endings": [], "bonding": "shortest distance across 1.86 Å (Ti–N, the film's atom first); contacts within 1.17 times their covalent radii and 0.7 Å of both atoms' shortest: Ti–N 3.8 per nm² at 1.86–1.88 Å, Al–N 1.9 per nm² at 2.05 Å, Al–In 1.9 per nm² at 2.72 Å, Ti–In 3.8 per nm² at 2.83–2.85 Å", "structure": {"cell_A": [[0.0, 5.368, 0.0], [-9.864, 0.0, 0.0], [0.0, 0.0, 46.08]], "symbols": "In N Al N N Al N In In N Al N N Al N In In N Al N N Al N In In N Al N N Al N In In N Al N N Al N In In N Al N N Al N In In N Al N N Al N In In N Al N N Al N In In N Al N N Al N In In N Al N N Al N In In N Al N N Al N In In N Al N N Al N In Ti Al Ti Al Ti Al Ti Al Ti Al Ti Al Ti Al Ti Al Ti Al Ti Al Ti Al Ti Al Ti Al Ti Al Ti Al Ti Al Ti Al Ti Al Ti Al Ti Al", "substrate_atoms": 96, "positions_from_the_learned_potential_A": [[-6.58, 5.17, 6.8], [-6.58, 3.13, 6.64], [-4.93, 2.66, 7.43], [-4.93, 0.78, 7.67], [-4.93, 3.48, 9.19], [-4.93, 5.35, 9.41], [-6.58, 0.51, 10.22], [-6.58, 2.69, 10.29], [-6.58, 5.36, 12.32], [-6.58, 3.18, 12.4], [-4.93, 2.67, 13.26], [-4.93, 0.8, 13.41], [-4.93, 3.48, 14.96], [-4.93, 5.36, 15.11], [-6.58, 0.5, 15.97], [-6.58, 2.68, 16.05], [-6.58, 5.36, 18.08], [-6.58, 3.18, 18.16], [-4.93, 2.67, 19.02], [-4.93, 0.8, 19.18], [-4.93, 3.48, 20.72], [-4.93, 5.36, 20.87], [-6.58, 0.5, 21.73], [-6.58, 2.68, 21.81], [-6.56, 0.0, 23.83], [-6.56, 3.19, 23.91], [-4.93, 2.69, 24.77], [-4.93, 0.82, 24.97], [-4.93, 3.55, 26.46], [-4.93, 0.05, 26.67], [-6.63, 0.54, 27.55], [-6.56, 2.87, 27.64], [-3.29, 5.17, 6.8], [-3.29, 3.13, 6.64], [-1.64, 2.66, 7.43], [-1.65, 0.78, 7.67], [-1.65, 3.48, 9.19], [-1.64, 5.35, 9.41], [-3.29, 0.51, 10.22], [-3.29, 2.69, 10.29], [-3.29, 5.36, 12.32], [-3.29, 3.18, 12.4], [-1.64, 2.67, 13.26], [-1.64, 0.8, 13.41], [-1.64, 3.48, 14.96], [-1.64, 5.36, 15.11], [-3.29, 0.5, 15.97], [-3.29, 2.68, 16.05], [-3.29, 5.36, 18.08], [-3.29, 3.18, 18.16], [-1.64, 2.67, 19.02], [-1.64, 0.8, 19.18], [-1.64, 3.48, 20.72], [-1.64, 5.36, 20.87], [-3.29, 0.5, 21.73], [-3.29, 2.68, 21.81], [-3.29, 0.0, 23.84], [-3.29, 3.19, 23.91], [-1.64, 2.66, 24.75], [-1.63, 0.79, 24.93], [-1.63, 3.48, 26.43], [-1.6, 5.35, 26.62], [-3.23, 0.52, 27.57], [-3.3, 2.88, 27.64], [-0.0, 5.17, 6.8], [-0.0, 3.13, 6.64], [-8.22, 2.66, 7.43], [-8.22, 0.78, 7.67], [-8.22, 3.48, 9.19], [-8.22, 5.35, 9.41], [-0.0, 0.51, 10.22], [-0.0, 2.69, 10.29], [0.0, 5.36, 12.32], [0.0, 3.18, 12.4], [-8.22, 2.67, 13.26], [-8.22, 0.8, 13.41], [-8.22, 3.48, 14.96], [-8.22, 5.36, 15.11], [0.0, 0.5, 15.97], [0.0, 2.68, 16.05], [0.0, 5.36, 18.08], [0.0, 3.18, 18.16], [-8.22, 2.67, 19.02], [-8.22, 0.8, 19.18], [-8.22, 3.48, 20.72], [-8.22, 5.36, 20.87], [0.0, 0.5, 21.73], [0.0, 2.68, 21.81], [-0.0, 5.35, 23.81], [-9.86, 3.18, 23.9], [-8.21, 2.66, 24.74], [-8.23, 0.79, 24.92], [-8.22, 3.49, 26.41], [-8.25, 5.35, 26.59], [-9.85, 0.43, 27.59], [-9.84, 2.68, 27.54], [-8.75, 3.51, 39.31], [-1.34, 4.85, 39.44], [-2.23, 3.51, 37.0], [-9.63, 4.85, 37.03], [-0.65, 3.51, 34.69], [-8.04, 4.85, 34.69], [-9.0, 3.51, 32.43], [-1.55, 4.88, 32.33], [-2.5, 3.5, 30.24], [-0.04, 4.97, 29.49], [-3.82, 3.51, 39.31], [-6.27, 4.85, 39.44], [-7.16, 3.51, 37.0], [-4.7, 4.85, 37.03], [-5.58, 3.51, 34.69], [-3.11, 4.85, 34.69], [-4.07, 3.49, 32.44], [-6.5, 4.86, 32.36], [-7.5, 3.47, 30.22], [-4.98, 4.77, 30.15], [-8.75, 0.82, 39.31], [-1.34, 2.16, 39.44], [-2.23, 0.82, 37.0], [-9.63, 2.17, 37.03], [-0.65, 0.83, 34.69], [-8.04, 2.17, 34.69], [-8.91, 0.82, 32.24], [-1.58, 2.16, 32.41], [-2.69, 0.73, 29.41], [-0.09, 2.21, 30.2], [-3.82, 0.82, 39.31], [-6.27, 2.16, 39.44], [-7.16, 0.82, 37.0], [-4.7, 2.17, 37.03], [-5.58, 0.83, 34.69], [-3.11, 2.17, 34.69], [-3.97, 0.8, 32.35], [-6.5, 2.14, 32.38], [-7.24, 0.71, 29.38], [-4.97, 2.15, 30.16]], "relaxed_positions_A": [[-6.58, 5.17, 6.8], [-6.58, 3.13, 6.64], [-4.93, 2.66, 7.43], [-4.93, 0.78, 7.67], [-4.93, 3.48, 9.19], [-4.93, 5.35, 9.41], [-6.58, 0.51, 10.22], [-6.58, 2.69, 10.29], [-6.58, 5.36, 12.32], [-6.58, 3.18, 12.4], [-4.93, 2.67, 13.26], [-4.93, 0.8, 13.41], [-4.93, 3.48, 14.96], [-4.93, 5.36, 15.11], [-6.58, 0.5, 15.97], [-6.58, 2.68, 16.05], [-6.58, 5.36, 18.08], [-6.58, 3.18, 18.16], [-4.93, 2.67, 19.02], [-4.93, 0.8, 19.18], [-4.93, 3.48, 20.72], [-4.93, 5.36, 20.87], [-6.58, 0.5, 21.73], [-6.58, 2.68, 21.81], [-6.56, 0.01, 23.84], [-6.55, 3.2, 23.91], [-4.92, 2.71, 24.81], [-4.92, 0.83, 24.95], [-4.93, 3.56, 26.5], [-4.93, 0.08, 26.66], [-6.64, 0.54, 27.5], [-6.58, 2.98, 27.73], [-3.29, 5.17, 6.8], [-3.29, 3.13, 6.64], [-1.64, 2.66, 7.43], [-1.65, 0.78, 7.67], [-1.65, 3.48, 9.19], [-1.64, 5.35, 9.41], [-3.29, 0.51, 10.22], [-3.29, 2.69, 10.29], [-3.29, 5.36, 12.32], [-3.29, 3.18, 12.4], [-1.64, 2.67, 13.26], [-1.64, 0.8, 13.41], [-1.64, 3.48, 14.96], [-1.64, 5.36, 15.11], [-3.29, 0.5, 15.97], [-3.29, 2.68, 16.05], [-3.29, 5.36, 18.08], [-3.29, 3.18, 18.16], [-1.64, 2.67, 19.02], [-1.64, 0.8, 19.18], [-1.64, 3.48, 20.72], [-1.64, 5.36, 20.87], [-3.29, 0.5, 21.73], [-3.29, 2.68, 21.81], [-3.29, 0.01, 23.85], [-3.28, 3.2, 23.92], [-1.64, 2.68, 24.78], [-1.62, 0.8, 24.93], [-1.61, 3.48, 26.46], [-1.58, 5.35, 26.61], [-3.22, 0.54, 27.51], [-3.27, 3.02, 27.76], [-0.0, 5.17, 6.8], [-0.0, 3.13, 6.64], [-8.22, 2.66, 7.43], [-8.22, 0.78, 7.67], [-8.22, 3.48, 9.19], [-8.22, 5.35, 9.41], [-0.0, 0.51, 10.22], [-0.0, 2.69, 10.29], [0.0, 5.36, 12.32], [0.0, 3.18, 12.4], [-8.22, 2.67, 13.26], [-8.22, 0.8, 13.41], [-8.22, 3.48, 14.96], [-8.22, 5.36, 15.11], [0.0, 0.5, 15.97], [0.0, 2.68, 16.05], [0.0, 5.36, 18.08], [0.0, 3.18, 18.16], [-8.22, 2.67, 19.02], [-8.22, 0.8, 19.18], [-8.22, 3.48, 20.72], [-8.22, 5.36, 20.87], [0.0, 0.5, 21.73], [0.0, 2.68, 21.81], [0.0, 5.35, 23.82], [-9.86, 3.18, 23.9], [-8.2, 2.68, 24.75], [-8.23, 0.8, 24.9], [-8.21, 3.49, 26.41], [-8.26, 5.35, 26.57], [-9.83, 0.42, 27.58], [-9.81, 2.66, 27.57], [-8.81, 3.42, 39.47], [-1.39, 4.76, 39.6], [-2.28, 3.43, 37.16], [-9.68, 4.77, 37.19], [-0.7, 3.43, 34.86], [-8.1, 4.77, 34.86], [-9.07, 3.4, 32.59], [-1.6, 4.79, 32.57], [-2.5, 3.5, 30.44], [-0.07, 4.97, 29.46], [-3.87, 3.42, 39.47], [-6.32, 4.76, 39.6], [-7.22, 3.43, 37.16], [-4.75, 4.77, 37.19], [-5.63, 3.43, 34.86], [-3.17, 4.77, 34.86], [-4.16, 3.42, 32.56], [-6.55, 4.79, 32.51], [-7.53, 3.44, 30.37], [-4.99, 4.74, 30.27], [-8.81, 0.74, 39.47], [-1.39, 2.08, 39.6], [-2.28, 0.74, 37.16], [-9.68, 2.08, 37.19], [-0.7, 0.74, 34.86], [-8.1, 2.09, 34.86], [-8.97, 0.7, 32.25], [-1.61, 2.08, 32.54], [-2.76, 0.69, 29.31], [-0.11, 2.22, 30.25], [-3.87, 0.74, 39.47], [-6.32, 2.08, 39.6], [-7.22, 0.74, 37.16], [-4.75, 2.08, 37.19], [-5.63, 0.74, 34.86], [-3.17, 2.09, 34.86], [-4.0, 0.74, 32.54], [-6.56, 2.05, 32.5], [-7.23, 0.69, 29.27], [-4.97, 2.09, 30.28]], "largest_force_eV_per_A": 0.058}, "notes_on_the_results": {"known_limit": "Under AlInN₂(010), the ordered cell's planes have unlike shares of its two mixed elements, where a random alloy's are alike. So the bare levels and the values there belong to that ordering and ending, and needn't be the alloy's. Against measurements of liquid metals on crystals with a gap, this method's works of separation did worse than predicting no change. They are those of ideal, clean faces, and can be many times the measured ones, above all on diamond, SiC and nitrides."}, "run_times": ["structure search with the learned potential PET-MAD and D3 (136 atoms): 210 s on 16 vCPUs (Intel Xeon).", "r²SCAN+rVV10 potentials and edges of a bulk crystal in our DFT code (8 atoms): 5 s on 16 vCPUs (AMD EPYC).", "HSE06 band edges of a bulk crystal in our DFT code (8 atoms): 9 s on 16 vCPUs (AMD EPYC).", "r²SCAN+rVV10 relaxation of a slab in our DFT code, 3 runs (40 to 136 atoms): 64 to 509 s each on 16 vCPUs (Intel Xeon).", "r²SCAN+rVV10 single point of a slab in our DFT code, 3 runs (40 to 136 atoms): 21 to 169 s each on 16 vCPUs (AMD EPYC, Intel Xeon)."]}